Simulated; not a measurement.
{"title": "Ordered monolayers of R–PO(OH)₂ (R = 1H,1H,2H,2H-perfluorodecyl) on bare β-Mo₂N(001), with an N-rich top layer", "method": "Plane-wave PAW DFT in VASP 6.6.1, at 0 K with no vibrations. rev-vdW-DF2 relaxed the structures, and r²SCAN+rVV10, optB88-vdW and BEEF-vdW are single points on those. The three vdW-DFs use VASP's recommended PAW datasets at 500 eV, and r²SCAN+rVV10 harder ones at 600 eV. The single points have real-space projectors, a dipole correction and on a metal a finer mesh of k-points than the relaxations. Smearing is Gaussian, of 0.15 eV on a metal and otherwise 0.03, and energies are extrapolated to none. At each density, rigid molecules with extended chains were packed from random starts, the learned potential PET-MAD-S with D3 relaxed and varied the best of those, and DFT relaxed the lowest few. The free molecule is the lowest of up to four conformers, with its chain extended. A second search on the potential began from the lowest arrangements of the heads and their protons that it had found with ethyl tails.", "known_errors": "This kind of calculation missed our marks against measured monolayers, each of which was compared at its measured density, or else at the one with the lowest energy per molecule. For 33 layers the change of work function was off by 0.5 to 0.6 eV (69 to 87%, by the functional), mostly too negative, which is about as poor as guessing one value. Only 8 of those were measured from a clean face, and there rev-vdW-DF2 was off by 0.4 eV (56%). The tilts of 22 were off by 23° (109%), mostly too large. The thicknesses of 13 were off by 18%, and the densities of 18 by 19%, both mostly too small. The energies are unchecked. A second, harder search of 55 random layers found a packing over 0.1 eV lower for 3 of them, by up to 0.3 eV (16%). It moved their changes of work function, which depend strongly on the packing, by about 0.14 eV (12%) on average, and by up to 1.6 eV. Finer k-points moved 16 layers' energies by at most 0.02 eV (0.3% on average). The layer is a perfect crystal with at most three molecules in its cell, on a flat face. So small a cell can space the heads unevenly, which overstates a layer's crowding. A real layer has disordered chains, domains and pinholes, and may rebuild the face, as thiolates do on Cu, Ag and Au by binding adatoms. The search started from the stated form of the head, with acidic protons free to move, so another form may be lower. No barrier to forming the layer, or to its falling apart, was calculated. The energies leave out the entropy that a gas loses on binding, and any solvent, so they don't by themselves say which density forms. ", "face": {"name": "bare β-Mo₂N(001), with an N-rich top layer", "made": "The slab was cut from the bulk crystal, with 4 atomic layers. The lowest 2 are held at the bulk's places. A wide search with a learned potential then found this form, in which the second layer's N have moved up into the top one. In rev-vdW-DF2, in our DFT code and a larger cell, it's 1.7 eV per nm² lower than the relaxed cut. It keeps the lattice constants of r²SCAN+rVV10, and was relaxed again in each layer's own cell.", "caveat": "In r²SCAN+rVV10 this slab can have weak magnetic moments, which may be an artefact of the functional. The values here are with no spin. A layer may bind the face as it was cut so much more strongly as to undo this form, which the search didn't try."}, "molecule": {"formula": "C₁₀H₆F₁₇O₃P", "smiles": "OP(=O)(O)CCC(F)(F)C(F)(F)C(F)(F)C(F)(F)C(F)(F)C(F)(F)C(F)(F)C(F)(F)F", "R": "1H,1H,2H,2H-perfluorodecyl"}, "equation": "R–PO(OH)₂ → RPO₃H* + ½ H₂", "notation": "* marks what is on the face, and a negative energy is downhill from the clean face and the gas. A tilt is from the face's normal, and the thickness runs from the clean face's highest atom to each molecule's highest, both other than H, and is averaged over the cell's molecules. The change of work function is that of the vacuum level over the face, against that under the slab.", "layers": [{"molecules_per_nm²": 3.69, "area_per_molecule_Å²": 27.1, "molecules_in_the_cell": 2, "k_points": "5×7", "energy_of_the_equation_per_molecule_eV": {"rev-vdW-DF2": -3.37, "r²SCAN+rVV10": -3.82, "optB88-vdW": -3.95, "BEEF-vdW": -3.07}, "energy_per_area_in_rev-vdW-DF2_eV_per_nm²": -12.4, "change_of_work_function_eV": {"rev-vdW-DF2": 1.34, "r²SCAN+rVV10": 1.57, "optB88-vdW": 1.4, "BEEF-vdW": 1.54}, "work_function_of_the_clean_slab_eV": {"rev-vdW-DF2": 4.0, "r²SCAN+rVV10": 3.64, "optB88-vdW": 4.01, "BEEF-vdW": 3.96}, "tilt_of_each_tail_degrees": [12, 11], "thickness_Å": 16.2, "gauche_bonds_within_the_cell's_tails": 1, "each_molecule's_bonds_to_the_face_Å": ["O–Mo 2.12, O–Mo 2.24", "O–Mo 2.15, O–Mo 2.18"], "packings_relaxed_with_the_potential": 239, "DFT's_other_packings_above_it_eV_per_molecule": [0.12, 0.13, 0.22]}, {"molecules_per_nm²": 2.77, "area_per_molecule_Å²": 36.1, "molecules_in_the_cell": 1, "k_points": "7×7", "energy_of_the_equation_per_molecule_eV": {"rev-vdW-DF2": -3.15, "r²SCAN+rVV10": -3.63, "optB88-vdW": -3.78, "BEEF-vdW": -2.93}, "energy_per_area_in_rev-vdW-DF2_eV_per_nm²": -8.7, "change_of_work_function_eV": {"rev-vdW-DF2": 0.44, "r²SCAN+rVV10": 0.59, "optB88-vdW": 0.49, "BEEF-vdW": 0.59}, "work_function_of_the_clean_slab_eV": {"rev-vdW-DF2": 4.0, "r²SCAN+rVV10": 3.63, "optB88-vdW": 4.01, "BEEF-vdW": 3.96}, "tilt_of_each_tail_degrees": [43], "thickness_Å": 12.4, "gauche_bonds_within_the_cell's_tails": 1, "each_molecule's_bonds_to_the_face_Å": ["O–Mo 2.15, O–Mo 2.16"], "packings_relaxed_with_the_potential": 236, "DFT's_other_packings_above_it_eV_per_molecule": [0.05, 0.08, 0.3]}, {"molecules_per_nm²": 2.22, "area_per_molecule_Å²": 45.1, "molecules_in_the_cell": 2, "k_points": "5×5", "energy_of_the_equation_per_molecule_eV": {"rev-vdW-DF2": -3.3, "r²SCAN+rVV10": -3.8, "optB88-vdW": -3.84, "BEEF-vdW": -3.03}, "energy_per_area_in_rev-vdW-DF2_eV_per_nm²": -7.3, "change_of_work_function_eV": {"rev-vdW-DF2": 0.36, "r²SCAN+rVV10": 0.47, "optB88-vdW": 0.39, "BEEF-vdW": 0.48}, "work_function_of_the_clean_slab_eV": {"rev-vdW-DF2": 4.0, "r²SCAN+rVV10": 3.64, "optB88-vdW": 4.01, "BEEF-vdW": 3.96}, "tilt_of_each_tail_degrees": [57, 56], "thickness_Å": 10.9, "gauche_bonds_within_the_cell's_tails": 1, "each_molecule's_bonds_to_the_face_Å": ["O–Mo 2.13, O–Mo 2.14", "O–Mo 2.17, O–Mo 2.23"], "packings_relaxed_with_the_potential": 240, "DFT's_other_packings_above_it_eV_per_molecule": [0.14, 0.41]}], "between_the_densities": {"molecules_per_nm²_with_the_lowest_energy_per_molecule": {"rev-vdW-DF2": 3.69, "r²SCAN+rVV10": 3.69, "optB88-vdW": 3.69, "BEEF-vdW": 3.69}, "one_density_is_within_0.05_eV_of_the_lowest_in_every_method": true, "energy_of_each_added_molecule_eV": {"from 2.22 to 2.77 per nm²": {"rev-vdW-DF2": -2.6, "r²SCAN+rVV10": -2.9, "optB88-vdW": -3.5, "BEEF-vdW": -2.5}, "from 2.77 to 3.69 per nm²": {"rev-vdW-DF2": -4.0, "r²SCAN+rVV10": -4.4, "optB88-vdW": -4.4, "BEEF-vdW": -3.5}}, "note": "An added molecule's energy is a small difference between two layers, which magnifies their errors several times."}, "structure_of_one_layer": {"molecules_per_nm²": 3.69, "cell_Å": [[-3.004, 9.011, 0.0], [-6.007, 0.0, 0.0], [0.0, 0.0, 42.0]], "atoms_Å": ["Mo -6.01 3.00 1.00 held", "N -1.50 1.50 1.11 held", "Mo 0.00 0.00 1.22 held", "Mo -4.51 1.50 2.97 held", "N -3.00 0.00 3.09 held", "Mo -7.51 7.51 3.20 held", "Mo -3.03 9.00 5.09", "Mo -2.98 6.02 5.14", "Mo -7.51 7.63 7.01", "N -6.09 6.00 7.09", "Mo -4.49 7.38 7.03", "N -5.96 3.00 7.22", "Mo -3.00 0.00 1.00 held", "N -7.51 7.51 1.11 held", "Mo -6.01 6.01 1.22 held", "Mo -4.51 7.51 2.97 held", "N -3.00 6.01 3.09 held", "Mo -4.51 4.51 3.20 held", "Mo -6.02 6.01 5.07", "Mo -5.98 2.99 5.14", "Mo -4.49 4.58 7.00", "N -3.04 3.00 7.12", "Mo -7.50 4.43 6.98", "N -5.89 9.01 7.20", "Mo -3.00 6.01 1.00 held", "N -4.51 4.51 1.11 held", "Mo -3.00 3.00 1.22 held", "Mo -1.50 4.51 2.97 held", "N -6.01 3.00 3.09 held", "Mo -1.50 1.50 3.20 held", "Mo -3.01 2.99 5.08", "Mo -5.97 9.00 5.15", "Mo -1.50 1.58 6.99", "N -0.10 -0.00 7.12", "Mo -4.50 1.41 7.02", "N -2.88 5.99 7.19", "O -4.56 7.18 9.26", "P -4.91 5.80 9.90", "O -4.39 4.60 9.12", "O -6.48 5.69 10.06", "C -4.20 5.71 11.57", "C -3.08 4.67 11.67", "C -2.15 4.88 12.84", "F -1.58 6.14 12.77", "F -1.11 3.97 12.76", "C -2.80 4.75 14.25", "F -3.54 5.88 14.48", "F -3.67 3.68 14.23", "C -1.78 4.55 15.42", "F -0.76 5.44 15.25", "F -1.27 3.28 15.33", "C -2.39 4.73 16.86", "F -2.78 6.03 17.01", "F -3.49 3.93 16.95", "C -1.39 4.39 18.03", "F -1.02 3.08 17.93", "F -0.29 5.18 17.87", "C -1.98 4.62 19.47", "F -3.11 3.87 19.60", "F -2.30 5.94 19.62", "C -1.00 4.23 20.63", "F -0.75 2.89 20.59", "F 0.18 4.90 20.48", "C -1.53 4.55 22.07", "F -1.64 5.89 22.26", "F -2.74 3.98 22.28", "F -0.65 4.06 22.97", "H -6.97 6.54 9.74", "H -5.02 5.49 12.27", "H -3.83 6.72 11.82", "H -2.42 4.71 10.79", "H -3.50 3.65 11.72", "O -1.50 10.35 9.17", "P -1.79 9.09 9.98", "O -1.55 7.78 9.18", "O -3.28 9.05 10.51", "C -0.69 9.06 11.43", "C -1.32 9.31 12.81", "C -0.23 9.15 13.86", "F 0.70 10.16 13.73", "F 0.46 7.96 13.68", "C -0.77 9.15 15.33", "F -1.35 10.37 15.57", "F -1.74 8.19 15.41", "C 0.31 8.86 16.45", "F 1.36 9.70 16.26", "F 0.74 7.57 16.30", "C -0.21 9.03 17.92", "F -0.59 10.32 18.11", "F -1.31 8.22 18.08", "C 0.85 8.67 19.03", "F 1.22 7.36 18.89", "F 1.94 9.46 18.84", "C 0.34 8.85 20.50", "F -0.78 8.09 20.67", "F 0.00 10.16 20.71", "C 1.37 8.43 21.61", "F 1.50 7.08 21.61", "F 2.59 8.99 21.35", "C 0.97 8.86 23.06", "F 1.08 10.20 23.22", "F -0.29 8.48 23.35", "F 1.82 8.27 23.93", "H -3.84 8.33 10.03", "H 0.12 9.78 11.22", "H -0.24 8.06 11.42", "H -2.12 8.59 13.01", "H -1.74 10.32 12.90"]}, "run_times": ["rev-vdW-DF2 relaxation of a molecule in VASP, with the learned potential PET-MAD-S choosing the steps, 3 runs (37 atoms): 749 to 2,086 s each on 32 vCPUs (AMD EPYC).", "single points of a molecule in VASP, in rev-vdW-DF2, optB88-vdW, BEEF-vdW (37 atoms): 1,159 s on 32 vCPUs (AMD EPYC).", "single points of a molecule in VASP, in r²SCAN+rVV10 (37 atoms): 684 s on 32 vCPUs (AMD EPYC).", "rev-vdW-DF2 relaxation of a molecule in VASP, with the learned potential PET-MAD-S choosing the steps (2 atoms): 160 s on 8 vCPUs (AMD EPYC).", "single points of a molecule in VASP, in rev-vdW-DF2, optB88-vdW, BEEF-vdW (2 atoms): 206 s on 8 vCPUs (AMD EPYC).", "single points of a molecule in VASP, in r²SCAN+rVV10 (2 atoms): 183 s on 8 vCPUs (AMD EPYC).", "search over packings with the learned potential PET-MAD-S and D3, 12 runs (60 to 132 atoms): 456 to 3,168 s each on 32 vCPUs (AMD EPYC, Intel Xeon).", "rev-vdW-DF2 relaxation in VASP, with the learned potential PET-MAD-S choosing the steps, 14 runs (60 to 132 atoms): 2,609 to 35,410 s each on 32 vCPUs (AMD EPYC, Intel Xeon).", "rev-vdW-DF2 relaxation in VASP, with the learned potential PET-MAD-S choosing the steps, 3 runs (24 to 36 atoms): 1,117 to 2,293 s each on 16 vCPUs (AMD EPYC, Intel Xeon).", "single points in VASP, in rev-vdW-DF2, optB88-vdW, BEEF-vdW, 4 runs (60 to 132 atoms): 2,290 to 10,997 s each on 32 vCPUs (AMD EPYC, Intel Xeon).", "single points in VASP, in r²SCAN+rVV10, 5 runs (24 to 108 atoms): 2,616 to 15,643 s each on 32 vCPUs (AMD EPYC, Intel Xeon).", "single points in VASP, in rev-vdW-DF2, with spin, 3 runs (60 to 132 atoms): 1,519 to 5,805 s each on 32 vCPUs (AMD EPYC, Intel Xeon).", "rev-vdW-DF2 relaxation in VASP, with ASE's BFGS choosing the steps (36 atoms): 16,451 s on 16 vCPUs (AMD EPYC).", "single points in VASP, in rev-vdW-DF2, optB88-vdW, BEEF-vdW, 2 runs (24 to 36 atoms): 2,092 to 4,713 s each on 16 vCPUs (Intel Xeon).", "search over packings with the learned potential PET-MAD-S and D3, 6 runs (36 to 60 atoms): 337 to 1,195 s each on 16 vCPUs (AMD EPYC, Intel Xeon).", "rev-vdW-DF2 relaxation in VASP, with ASE's BFGS choosing the steps, 3 runs (60 to 132 atoms): 4,926 to 21,624 s each on 32 vCPUs (AMD EPYC).", "single points in VASP, with no result as it ran out of memory: 6,169 s on 32 vCPUs (AMD EPYC).", "single points in VASP, in r²SCAN+rVV10 (132 atoms): 36,224 s on 60 vCPUs (Intel Xeon)."]}